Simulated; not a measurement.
{"formula": "TiNi5Sb", "space_group": "P4/mmm", "property": "orbital make-up of the electronic states", "method": {"name": "r²SCAN, with Löwdin's projections of the states", "program": "our DFT code", "known_error": "In our tests on 61 crystals, our DFT code and VASP agreed within 0.05 eV on a centre and 1 point on a share nine times in ten, but another choice of orbitals often changes a share by 10 to 60% of itself, and typically moves a centre by 0.1 eV, or by 0.3 for an early metal's d and 0.7 for a metal's p."}, "notes": ["Our DFT code projects the states on free atoms' orbitals, made orthogonal by Löwdin's method, and our own script averages over energy, so counts and shares are approximate.", "A shell's centre is the mean energy of the middle 80% of its filled states, over all its element's atoms, and its marks are the means around their 10% and 90% points. Its count includes its share of the bonds, so a formally empty shell has one too.", "Energies are from the Fermi level, and states are counted down to −12 eV, or −17 for Ti 3d, Sb 5s and Sb 5p. A shell may have gaps between its marks, so its centre is a mean and needn't be a level. Weight in a distant band can pull a mark far out, and the centre too.", "Densities of states are of both spins, and are converged to about 5%, except beside narrow peaks and in dips. Those at the Fermi level are averaged over about 0.1 eV, so beside a steep edge they take in its tail.", "The rest of the states lies in shells that aren't named, such as most elements' outer s, or in no orbital, as between the atoms. Most metals' empty p shells aren't projected on, so their neighbours' counts and shares take in part of that weight.", "These states are calculated without spin–orbit coupling, which would split Sb 5p."], "structure": {"cell": {"a": 3.592, "c": 7.189}, "sites": [["Ti", "1a", 0, 0, 0], ["Ni", "1c", 0.5, 0.5, 0], ["Ni", "4i", 0, 0.5, 0.2452], ["Sb", "1d", 0.5, 0.5, 0.5]], "relaxed_in": "r²SCAN", "starting_structure": "a guess, made by putting other elements into a known structure and scaling its cell"}, "values": {"filled_shells": {"Ti 3d": {"electrons_per_atom": 2.9, "centre_eV": -3.01, "lower_mark_eV": -4.7, "upper_mark_eV": -1.2}, "Ni 3d": {"electrons_per_atom": 8.9, "centre_eV": -2.3, "lower_mark_eV": -3.9, "upper_mark_eV": -1.1}, "Sb 5s": {"electrons_per_atom": 1.7, "centre_eV": -10.44, "lower_mark_eV": -12.0, "upper_mark_eV": -4.3}, "Sb 5p": {"electrons_per_atom": 3.6, "centre_eV": -4.43, "lower_mark_eV": -6.7, "upper_mark_eV": -1.5}}, "states_at_the_fermi_level_per_eV_per_atom": 0.64, "mean_states_per_eV_per_atom_in_ranges_from_the_fermi_level": {"−1.5 to 0 eV": 1.13, "−0.3 to 0 eV": 0.45, "0 to 0.3 eV": 0.77, "0 to 1.5 eV": 0.76}, "shares_at_the_fermi_level_percent": {"Ni 3d": 58, "Ti 3d": 12, "Sb 5p": 8, "Sb 5s": 2, "the rest": 20}, "states_at_the_fermi_level_per_eV_per_atom_of_its_element": {"Ti 3d": 0.55, "Ni 3d": 0.52, "Sb 5s": 0.093, "Sb 5p": 0.34}}, "ground_state": {"method": "r²SCAN", "program": "our DFT code", "energy_above_hull_meV_per_atom": 99, "magnetic_order": "none"}, "notes_on_the_results": {"notes": ["Within 1.5 eV of the Fermi level the density of states, per eV and atom and averaged over about 0.1 eV, is highest (2.78) at −1.40 eV. It stays above half of that from −2.78 to −1.12 eV, which reaches beyond those 1.5 eV. Within 1.5 eV of the Fermi level it is lowest (0.26) at −0.35 eV."]}, "run_times": {"this_property": ["Our DFT code, r²SCAN single point with density of states (7 atoms, 500 k-points, 2,916-point k-mesh for the density of states): 41 s on 4 vCPUs (AMD EPYC)."]}}